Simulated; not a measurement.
{"material": "P-43m Cu₃VS₄(110) on R-3 MgPdF₆(01-12)", "family": "junctions of semiconductors and insulators", "design": {"substrate": "MgPdF6", "film": "Cu3VS4", "fit": 1}, "method": "One abrupt interface between two stoichiometric slabs in vacuum, at 0 K, with the film strained to the substrate. Indices are on the axes of each space group's standard setting. Each crystal was relaxed beforehand in r²SCAN+rVV10 in VASP. The learned potential PET-MAD ranked its faces and endings, and with D3 chose the arrangement, and but for magnetic metals and some other magnets set the film's thinning and inner displacements and each slab's far face, which DFT holds as they are. r²SCAN+rVV10 in our DFT code (PAW, 480 eV, dipole correction) relaxed up to 6 Å on each side of the interface, and the same atoms of each slab alone, for up to three pairs of endings. The values are those of the pair with the highest work of separation less the cost of its two cuts, which is the potential's less what the bare slabs gain in DFT. That pair's bare film is then compared, by its shape, with a table, made once beforehand, of the substrates that this library's calculations relaxed for the same cut of its face. Here the most like of them lies clearly above the lowest in a cell that tiles this one, of those with no more paired anions. So the film is also started from that lowest slab, strained to fit, and relaxed and run in the same way as the search's. It ends 0.22 J/m² lower, so the work of separation, the film's bare levels and the dipole are that film's. The field that carries the film's band edges to the interface in the joined cell is still fitted with the search's own film. Band edges are those of the unstrained bulk crystals in HSE06, plus any spin–orbit shift, lined up by the atoms' potentials in each slab's middle, and followed to the interface along any field there. The spin–orbit shifts of MgPdF₆ and Cu₃VS₄ are from r²SCAN in VASP.", "check_against_measurements": {"summary": "The valence offsets were compared with published measurements on 103 pairs, whatever face was measured, and the conduction offsets on 40, many of them derived from measured gaps. They were 0.91 and 0.93 eV off (root mean square). Half of the valence offsets were within 0.38 eV, but 19 missed by over 1 eV, and the worst by 3.9 eV. Sorted afterwards, those with a face that is said to be made neutral by a partly filled plane, or with a warning of a field, did no better than predicting no change, and those with a gap of over 6 eV were about 1.2 eV off. The work and the dipole are unchecked. About a fifth of the library was added after this comparison: most of its magnets, ordered alloys and semimetals, every crystal of over 24 atoms, and those with Pr, Nd or a noble gas.", "properties": {"valence offset": {"bar": "missed, with a mean error in a change of 0.92 eV, against a bar of 0.35 and 1.76 for predicting no change", "least_change_taken_as_resolved": "0.95 eV"}, "conduction offset": {"bar": "missed, with a mean error in a change of 0.70 eV, against a bar of 0.35 and 1.42 for predicting no change", "least_change_taken_as_resolved": "0.95 eV"}}}, "known_limit": "Our DFT code often warns that a k-mesh, which is shifted off Γ, lacks the crystal's symmetry. For 107 bulk crystals with that warning, the HSE06 gaps were within 0.1 eV of VASP's. Its effect on the slabs is untested.", "warnings": ["Nothing tests how far the two crystals would react in time, or whether this interface could be grown. Other faces, endings or oxygen contents can give very different values."], "caution": "Some of these results are doubtful; see the notes after them.", "substrate": {"formula": "MgPdF6", "space_group": "R-3", "lattice_lengths_A": [4.859, 4.859, 13.521], "face": "(01-12)", "cells_in_the_ending": 1, "outer_planes_before_relaxing": "F, F₂ at 1.2 Å, MgPd at 1.8 Å, F₂ at 2.3 Å (the cut goes through a plane of F₂, and leaves it partly filled, with F)", "on_the_relaxed_bare_face": "each element's outermost atom lies at a depth of 0.0 Å for F, 1.7 Å for Pd and 1.9 Å for Mg", "hse06_gap_eV": 4.24, "r2scan_rvv10_gap_without_spin_orbit_coupling_eV": 2.47, "spin_orbit_coupling_included": true, "bare_ionisation_energy_eV": 11.01, "bare_electron_affinity_eV": 6.77}, "film": {"formula": "Cu3VS4", "space_group": "P-43m", "lattice_lengths_A": [5.342, 5.342, 5.342], "face": "(110)", "cells_in_the_ending": 1, "outer_planes_before_relaxing": "CuS, CuVS₂ at 1.9 Å (the cut goes through a plane of Cu₂S₂, and leaves it partly filled, with CuS)", "on_the_relaxed_bare_face": "each element's outermost atom lies at a depth of 0.0 Å for S, 1.7 Å for V and 1.7 Å for Cu", "note": "The lattice lengths are the unstrained crystal's, and the bare levels the strained film's.", "hse06_gap_eV": 2.0, "r2scan_rvv10_gap_without_spin_orbit_coupling_eV": 1.19, "spin_orbit_coupling_included": true, "bare_ionisation_energy_eV": 7.18, "bare_electron_affinity_eV": 5.18}, "fit": "2 cells of Cu₃VS₄(110) on 3 of MgPdF₆(01-12), with [001] along [01-1-1], in 77.4 Å² and 240 atoms; the film is strained by −0.6% and −3.5% in the plane and +2.1% along its normal", "values": {"valence_offset_eV": 3.01, "conduction_offset_eV": 0.78, "work_of_separation_J_per_m2": 0.54, "shortest_distance_across_A": 1.92, "interface_dipole_eV": -0.82, "alignment": "staggered (type II), with the lower conduction edge in MgPdF₆ and the higher valence edge in Cu₃VS₄"}, "standard_errors": {}, "definitions": {"valence_offset_eV": "The film's valence edge less the substrate's.", "conduction_offset_eV": "The film's conduction edge less the substrate's.", "work_of_separation_J_per_m2": "The energy to part the interface into two relaxed slabs, with the film still strained.", "shortest_distance_across_A": "The shortest distance between an atom of the substrate and one of the film.", "interface_dipole_eV": "How far joining raises the film's levels against the substrate's, from where a common vacuum level puts them."}, "search": ["the learned potential PET-MAD, with D3's dispersion, relaxed 32 placings, and has a work of separation of 1.01 J/m² for this one, against its own bare slabs", "MgPdF₆ ends, before relaxing and in one cell of its face, in F, F₂ at 1.2 Å, MgPd at 1.8 Å, F₂ at 2.3 Å (the cut goes through a plane of F₂, and leaves it partly filled, with F)", "Cu₃VS₄ ends, before relaxing and in one cell of its face, in CuS, CuVS₂ at 1.9 Å (the cut goes through a plane of Cu₂S₂, and leaves it partly filled, with CuS)"], "other_endings": [], "bonding": "shortest distance across 1.92 Å (Cu–F, the film's atom first); contacts within 1.17 times their covalent radii and 0.7 Å of both atoms' shortest: Cu–F 5.2 per nm² at 1.92–2.13 Å", "structure": {"cell_A": [[0.0, 5.309, 0.0], [-14.577, 0.0, 0.0], [0.0, 0.0, 60.48]], "symbols": "F F F Mg Pd F F F F F F Mg Pd F F F F F F Mg Pd F F F F F F Mg Pd F F F F F F Mg Pd F F F F F F Mg Pd F F F F F F Mg Pd F F F F F F Mg Pd F F F F F F Mg Pd F F F F F F Mg Pd F F F F F F Mg Pd F F F F F F Mg Pd F F F F F F Mg Pd F F F F F F Mg Pd F F F F F F Mg Pd F F F F F F Mg Pd F F F F F F Mg Pd F F F F F F Mg Pd F F F Cu S Cu V S S S Cu Cu S Cu V S S S Cu Cu S Cu V S S S Cu Cu S Cu V S S S Cu Cu S Cu V S S S Cu Cu S Cu V S S S Cu Cu S Cu V S S S Cu Cu S Cu V S S S Cu Cu S Cu V S S S Cu Cu S Cu V S S S Cu Cu S Cu V S S S Cu Cu S Cu V S S S Cu", "substrate_atoms": 144, "positions_from_the_learned_potential_A": [[-5.55, 2.33, 7.37], [-8.17, 3.16, 8.55], [-8.84, 0.51, 8.55], [-7.37, 4.76, 9.3], [-9.71, 2.14, 9.08], [-5.69, 3.79, 9.6], [-6.39, 1.12, 9.59], [-9.0, 1.93, 10.9], [-8.09, 4.59, 11.07], [-5.76, 0.05, 12.21], [-6.48, 2.74, 12.23], [-9.71, 1.72, 12.75], [-7.3, 4.38, 12.8], [-8.11, 0.71, 13.33], [-8.84, 3.4, 13.34], [-6.55, 4.15, 14.55], [-5.59, 1.51, 14.61], [-8.16, 2.26, 15.82], [-8.9, 4.95, 15.83], [-7.29, 3.95, 16.36], [-9.72, 1.29, 16.36], [-5.68, 2.94, 16.9], [-6.42, 0.32, 16.91], [-8.98, 1.07, 18.12], [-8.02, 3.74, 18.18], [-5.73, 4.49, 19.39], [-6.47, 1.87, 19.4], [-9.72, 0.86, 19.94], [-7.29, 3.52, 19.94], [-8.11, 5.16, 20.47], [-8.84, 2.54, 20.49], [-6.55, 3.29, 21.69], [-5.59, 0.65, 21.76], [-8.16, 1.4, 22.96], [-8.9, 4.09, 22.98], [-7.3, 3.08, 23.55], [-9.71, 0.43, 23.49], [-5.7, 2.05, 24.11], [-6.38, 4.74, 24.14], [-8.91, 0.23, 25.25], [-8.01, 2.85, 25.56], [-5.87, 3.59, 27.01], [-6.58, 0.92, 26.99], [-9.75, 5.22, 26.88], [-7.48, 2.59, 27.43], [-8.43, 4.21, 27.92], [-9.1, 1.47, 28.02], [-6.98, 2.38, 29.25], [-0.69, 2.33, 7.37], [-3.31, 3.16, 8.55], [-3.98, 0.51, 8.55], [-2.51, 4.76, 9.3], [-4.85, 2.14, 9.08], [-0.84, 3.79, 9.6], [-1.54, 1.12, 9.59], [-4.14, 1.93, 10.9], [-3.23, 4.59, 11.07], [-0.9, 0.05, 12.21], [-1.62, 2.74, 12.23], [-4.85, 1.72, 12.75], [-2.44, 4.38, 12.8], [-3.25, 0.71, 13.33], [-3.99, 3.4, 13.34], [-1.69, 4.15, 14.55], [-0.74, 1.51, 14.61], [-3.3, 2.26, 15.82], [-4.04, 4.95, 15.83], [-2.43, 3.95, 16.36], [-4.86, 1.29, 16.36], [-0.82, 2.94, 16.9], [-1.56, 0.32, 16.91], [-4.12, 1.07, 18.12], [-3.17, 3.74, 18.18], [-0.87, 4.49, 19.39], [-1.61, 1.87, 19.4], [-4.86, 0.86, 19.94], [-2.43, 3.52, 19.94], [-3.25, 5.16, 20.47], [-3.99, 2.54, 20.49], [-1.69, 3.29, 21.69], [-0.74, 0.65, 21.76], [-3.3, 1.4, 22.96], [-4.04, 4.09, 22.98], [-2.42, 3.09, 23.48], [-4.86, 0.43, 23.5], [-0.83, 2.06, 24.08], [-1.53, 4.75, 24.1], [-4.11, 0.21, 25.27], [-3.21, 2.88, 25.38], [-0.92, 3.62, 26.65], [-1.65, 0.93, 26.63], [-4.91, 5.26, 26.95], [-2.47, 2.6, 27.12], [-3.34, 4.23, 27.7], [-4.0, 1.55, 27.77], [-1.77, 2.27, 28.91], [-10.4, 2.33, 7.37], [-13.02, 3.16, 8.55], [-13.7, 0.51, 8.55], [-12.23, 4.76, 9.3], [-14.57, 2.14, 9.08], [-10.55, 3.79, 9.6], [-11.25, 1.12, 9.59], [-13.86, 1.93, 10.9], [-12.95, 4.59, 11.07], [-10.62, 0.05, 12.21], [-11.34, 2.74, 12.23], [-14.57, 1.72, 12.75], [-12.16, 4.38, 12.8], [-12.97, 0.71, 13.33], [-13.7, 3.4, 13.34], [-11.41, 4.15, 14.55], [-10.45, 1.51, 14.61], [-13.02, 2.26, 15.82], [-13.76, 4.95, 15.83], [-12.15, 3.95, 16.36], [-14.58, 1.29, 16.36], [-10.54, 2.94, 16.9], [-11.27, 0.32, 16.91], [-13.84, 1.07, 18.12], [-12.88, 3.74, 18.18], [-10.59, 4.49, 19.39], [-11.33, 1.87, 19.4], [-14.58, 0.86, 19.94], [-12.15, 3.52, 19.94], [-12.97, 5.16, 20.47], [-13.7, 2.54, 20.49], [-11.41, 3.29, 21.69], [-10.45, 0.65, 21.76], [-13.02, 1.4, 22.96], [-13.76, 4.09, 22.98], [-12.15, 3.09, 23.5], [-14.57, 0.43, 23.49], [-10.55, 2.06, 24.09], [-11.25, 4.75, 24.11], [-13.73, 0.19, 25.2], [-12.96, 2.8, 25.37], [-10.69, 3.57, 26.62], [-11.41, 0.92, 26.72], [-14.54, 5.3, 26.86], [-12.26, 2.6, 27.15], [-13.14, 4.23, 27.71], [-13.8, 1.57, 27.75], [-11.51, 2.52, 28.93], [-13.35, 0.9, 52.73], [-0.66, 5.19, 53.11], [-0.73, 3.8, 51.31], [-0.78, 1.14, 51.29], [-13.48, 2.44, 51.19], [-9.81, 2.39, 51.29], [-0.79, 5.17, 49.49], [-9.87, 1.22, 49.34], [-13.53, 1.16, 49.31], [-11.69, 5.17, 49.19], [-11.7, 3.78, 47.39], [-11.69, 1.12, 47.39], [-9.89, 2.41, 47.39], [-13.49, 2.4, 47.39], [-11.69, 5.16, 45.59], [-13.51, 1.19, 45.46], [-9.86, 1.18, 45.46], [-0.75, 5.16, 45.34], [-0.76, 3.78, 43.54], [-0.75, 1.12, 43.54], [-13.54, 2.41, 43.53], [-9.84, 2.4, 43.54], [-0.75, 5.16, 41.73], [-9.86, 1.19, 41.61], [-13.51, 1.18, 41.61], [-11.69, 5.16, 41.48], [-11.7, 3.78, 39.68], [-11.69, 1.12, 39.68], [-9.89, 2.41, 39.68], [-13.49, 2.4, 39.68], [-11.69, 5.16, 37.88], [-13.51, 1.19, 37.75], [-9.86, 1.18, 37.75], [-0.75, 5.16, 37.63], [-0.74, 3.78, 35.81], [-0.73, 1.12, 35.81], [-13.52, 2.4, 35.81], [-9.86, 2.4, 35.81], [-0.72, 5.17, 34.01], [-9.83, 1.21, 33.85], [-13.46, 1.22, 33.84], [-11.65, 5.17, 33.72], [-11.58, 3.78, 31.92], [-11.62, 1.12, 31.9], [-9.79, 2.4, 31.89], [-13.38, 2.39, 31.91], [-11.52, 5.18, 30.17], [-9.98, 1.48, 29.86], [-6.06, 0.9, 52.73], [-7.95, 5.19, 53.11], [-8.02, 3.8, 51.31], [-8.07, 1.14, 51.29], [-6.19, 2.44, 51.19], [-2.52, 2.39, 51.29], [-8.08, 5.17, 49.49], [-2.58, 1.22, 49.34], [-6.24, 1.16, 49.31], [-4.4, 5.17, 49.19], [-4.41, 3.78, 47.39], [-4.4, 1.12, 47.39], [-2.6, 2.41, 47.39], [-6.2, 2.4, 47.39], [-4.4, 5.16, 45.59], [-6.22, 1.19, 45.46], [-2.58, 1.18, 45.46], [-8.04, 5.16, 45.34], [-8.05, 3.78, 43.54], [-8.04, 1.12, 43.54], [-6.25, 2.41, 43.53], [-2.55, 2.4, 43.54], [-8.04, 5.16, 41.73], [-2.58, 1.19, 41.61], [-6.22, 1.18, 41.61], [-4.4, 5.16, 41.48], [-4.41, 3.78, 39.68], [-4.4, 1.12, 39.68], [-2.6, 2.41, 39.68], [-6.2, 2.4, 39.68], [-4.4, 5.16, 37.88], [-6.22, 1.19, 37.75], [-2.58, 1.18, 37.75], [-8.04, 5.16, 37.63], [-8.07, 3.78, 35.83], [-8.05, 1.13, 35.83], [-6.26, 2.43, 35.87], [-2.54, 2.39, 35.8], [-8.03, 5.17, 34.05], [-2.58, 1.14, 33.87], [-6.19, 1.18, 33.99], [-4.41, 5.11, 33.83], [-4.45, 3.74, 32.0], [-4.52, 1.08, 32.02], [-2.68, 2.34, 31.94], [-6.24, 2.36, 32.09], [-4.67, 5.15, 30.25], [-3.05, 1.3, 29.97]], "relaxed_positions_A": [[-5.55, 2.33, 7.37], [-8.17, 3.16, 8.55], [-8.84, 0.51, 8.55], [-7.37, 4.76, 9.3], [-9.71, 2.14, 9.08], [-5.69, 3.79, 9.6], [-6.39, 1.12, 9.59], [-9.0, 1.93, 10.9], [-8.09, 4.59, 11.07], [-5.76, 0.05, 12.21], [-6.48, 2.74, 12.23], [-9.71, 1.72, 12.75], [-7.3, 4.38, 12.8], [-8.11, 0.71, 13.33], [-8.84, 3.4, 13.34], [-6.55, 4.15, 14.55], [-5.59, 1.51, 14.61], [-8.16, 2.26, 15.82], [-8.9, 4.95, 15.83], [-7.29, 3.95, 16.36], [-9.72, 1.29, 16.36], [-5.68, 2.94, 16.9], [-6.42, 0.32, 16.91], [-8.98, 1.07, 18.12], [-8.02, 3.74, 18.18], [-5.73, 4.49, 19.39], [-6.47, 1.87, 19.4], [-9.72, 0.86, 19.94], [-7.29, 3.52, 19.94], [-8.11, 5.16, 20.47], [-8.84, 2.54, 20.49], [-6.55, 3.29, 21.69], [-5.59, 0.65, 21.76], [-8.16, 1.4, 22.96], [-8.9, 4.09, 22.98], [-7.31, 3.07, 23.62], [-9.71, 0.43, 23.5], [-5.68, 2.06, 24.07], [-6.39, 4.76, 24.11], [-8.93, 0.22, 25.24], [-7.97, 2.84, 25.5], [-5.75, 3.57, 26.94], [-6.53, 0.89, 26.92], [-9.71, 5.23, 26.95], [-7.43, 2.57, 27.4], [-8.41, 4.18, 27.93], [-9.09, 1.42, 28.09], [-6.93, 2.35, 29.2], [-0.69, 2.33, 7.37], [-3.31, 3.16, 8.55], [-3.98, 0.51, 8.55], [-2.51, 4.76, 9.3], [-4.85, 2.14, 9.08], [-0.84, 3.79, 9.6], [-1.54, 1.12, 9.59], [-4.14, 1.93, 10.9], [-3.23, 4.59, 11.07], [-0.9, 0.05, 12.21], [-1.62, 2.74, 12.23], [-4.85, 1.72, 12.75], [-2.44, 4.38, 12.8], [-3.25, 0.71, 13.33], [-3.99, 3.4, 13.34], [-1.69, 4.15, 14.55], [-0.74, 1.51, 14.61], [-3.3, 2.26, 15.82], [-4.04, 4.95, 15.83], [-2.43, 3.95, 16.36], [-4.86, 1.29, 16.36], [-0.82, 2.94, 16.9], [-1.56, 0.32, 16.91], [-4.12, 1.07, 18.12], [-3.17, 3.74, 18.18], [-0.87, 4.49, 19.39], [-1.61, 1.87, 19.4], [-4.86, 0.86, 19.94], [-2.43, 3.52, 19.94], [-3.25, 5.16, 20.47], [-3.99, 2.54, 20.49], [-1.69, 3.29, 21.69], [-0.74, 0.65, 21.76], [-3.3, 1.4, 22.96], [-4.04, 4.09, 22.98], [-2.43, 3.09, 23.53], [-4.85, 0.43, 23.51], [-0.81, 2.07, 24.04], [-1.53, 4.77, 24.07], [-4.11, 0.24, 25.26], [-3.17, 2.92, 25.33], [-0.81, 3.67, 26.62], [-1.58, 0.97, 26.58], [-4.85, 5.25, 27.02], [-2.42, 2.62, 27.11], [-3.26, 4.24, 27.72], [-3.92, 1.46, 27.9], [-1.8, 2.26, 28.95], [-10.4, 2.33, 7.37], [-13.02, 3.16, 8.55], [-13.7, 0.51, 8.55], [-12.23, 4.76, 9.3], [-14.57, 2.14, 9.08], [-10.55, 3.79, 9.6], [-11.25, 1.12, 9.59], [-13.86, 1.93, 10.9], [-12.95, 4.59, 11.07], [-10.62, 0.05, 12.21], [-11.34, 2.74, 12.23], [-14.57, 1.72, 12.75], [-12.16, 4.38, 12.8], [-12.97, 0.71, 13.33], [-13.7, 3.4, 13.34], [-11.41, 4.15, 14.55], [-10.45, 1.51, 14.61], [-13.02, 2.26, 15.82], [-13.76, 4.95, 15.83], [-12.15, 3.95, 16.36], [-14.58, 1.29, 16.36], [-10.54, 2.94, 16.9], [-11.27, 0.32, 16.91], [-13.84, 1.07, 18.12], [-12.88, 3.74, 18.18], [-10.59, 4.49, 19.39], [-11.33, 1.87, 19.4], [-14.58, 0.86, 19.94], [-12.15, 3.52, 19.94], [-12.97, 5.16, 20.47], [-13.7, 2.54, 20.49], [-11.41, 3.29, 21.69], [-10.45, 0.65, 21.76], [-13.02, 1.4, 22.96], [-13.76, 4.09, 22.98], [-12.15, 3.08, 23.54], [-14.56, 0.43, 23.49], [-10.53, 2.07, 24.06], [-11.25, 4.76, 24.07], [-13.73, 0.22, 25.19], [-12.93, 2.82, 25.34], [-10.65, 3.6, 26.55], [-11.35, 0.95, 26.65], [-14.5, 5.33, 26.91], [-12.2, 2.63, 27.13], [-13.04, 4.28, 27.69], [-13.73, 1.6, 27.75], [-11.42, 2.52, 28.88], [-13.39, 0.89, 52.7], [-0.7, 5.18, 53.08], [-0.76, 3.78, 51.28], [-0.82, 1.13, 51.26], [-13.51, 2.42, 51.16], [-9.85, 2.38, 51.26], [-0.82, 5.15, 49.46], [-9.91, 1.21, 49.31], [-13.57, 1.15, 49.28], [-11.72, 5.15, 49.16], [-11.73, 3.77, 47.36], [-11.72, 1.11, 47.36], [-9.93, 2.39, 47.36], [-13.52, 2.39, 47.36], [-11.72, 5.15, 45.56], [-13.54, 1.17, 45.43], [-9.9, 1.17, 45.43], [-0.79, 5.15, 45.31], [-0.8, 3.77, 43.5], [-0.79, 1.11, 43.5], [-13.57, 2.39, 43.5], [-9.88, 2.39, 43.5], [-0.79, 5.15, 41.7], [-9.9, 1.17, 41.57], [-13.54, 1.17, 41.58], [-11.72, 5.15, 41.45], [-11.73, 3.77, 39.65], [-11.72, 1.11, 39.65], [-9.93, 2.39, 39.65], [-13.52, 2.39, 39.65], [-11.72, 5.15, 37.85], [-13.54, 1.17, 37.72], [-9.9, 1.17, 37.72], [-0.79, 5.15, 37.6], [-0.78, 3.77, 35.78], [-0.77, 1.11, 35.78], [-13.55, 2.39, 35.79], [-9.89, 2.39, 35.79], [-0.74, 5.16, 33.98], [-9.86, 1.2, 33.84], [-13.5, 1.22, 33.82], [-11.67, 5.18, 33.7], [-11.63, 3.81, 31.87], [-11.64, 1.14, 31.88], [-9.82, 2.42, 31.9], [-13.41, 2.39, 31.88], [-11.54, 5.21, 30.13], [-9.91, 1.46, 29.89], [-6.1, 0.89, 52.7], [-7.99, 5.18, 53.08], [-8.05, 3.78, 51.28], [-8.1, 1.13, 51.26], [-6.22, 2.42, 51.16], [-2.56, 2.38, 51.26], [-8.11, 5.15, 49.46], [-2.62, 1.21, 49.31], [-6.28, 1.15, 49.28], [-4.44, 5.15, 49.16], [-4.44, 3.77, 47.36], [-4.44, 1.11, 47.36], [-2.64, 2.39, 47.36], [-6.23, 2.39, 47.36], [-4.44, 5.15, 45.56], [-6.26, 1.17, 45.43], [-2.61, 1.17, 45.43], [-8.08, 5.15, 45.31], [-8.09, 3.77, 43.5], [-8.08, 1.11, 43.5], [-6.28, 2.39, 43.5], [-2.59, 2.39, 43.5], [-8.08, 5.15, 41.7], [-2.61, 1.17, 41.57], [-6.26, 1.17, 41.58], [-4.43, 5.15, 41.45], [-4.44, 3.77, 39.65], [-4.44, 1.11, 39.65], [-2.64, 2.39, 39.65], [-6.23, 2.39, 39.65], [-4.44, 5.15, 37.85], [-6.26, 1.17, 37.72], [-2.61, 1.17, 37.72], [-8.08, 5.15, 37.6], [-8.1, 3.78, 35.8], [-8.08, 1.13, 35.81], [-6.28, 2.42, 35.85], [-2.57, 2.38, 35.76], [-8.06, 5.16, 34.02], [-2.6, 1.12, 33.83], [-6.21, 1.15, 33.99], [-4.42, 5.09, 33.8], [-4.51, 3.72, 31.96], [-4.58, 1.06, 32.0], [-2.74, 2.29, 31.87], [-6.29, 2.35, 32.1], [-4.81, 5.14, 30.23], [-3.17, 1.28, 29.89]], "largest_force_eV_per_A": 0.049}, "notes_on_the_results": {"warnings": ["MgPdF₆'s bare levels, and so the dipole, are those of its partly filled plane, and may be far from a real surface's. So may the line-up, where the crystals hardly bond.", "Cu₃VS₄'s bare levels, and so the dipole, are those of its partly filled plane, and may be far from a real surface's. So may the line-up, where the crystals hardly bond.", "Alone, the slab of Cu₃VS₄ has rearranged, moving an atom of Cu by 4.0 Å. Its bare levels are that slab's, and the work is measured against it.", "The joined cell is the search's own, and wasn't started again from the lower bare film, so it may not be the lowest. A lower one would have a higher work, and could have another line-up and dipole.", "The comparison with measurements had each search's own bare slabs and joined cell, so it doesn't test a work that is found this way."]}, "run_times": ["structure search with the learned potential PET-MAD and D3 (240 atoms): 595 s on 16 vCPUs (AMD EPYC).", "r²SCAN+rVV10 potentials and edges of a bulk crystal in our DFT code, 2 runs (8 atoms): 8 to 14 s each on 16 vCPUs (AMD EPYC, Intel Xeon).", "HSE06 band edges of a bulk crystal in our DFT code, 2 runs (8 atoms): 13 to 21 s each on 16 vCPUs (AMD EPYC, Intel Xeon).", "r²SCAN+rVV10 relaxation of a slab in our DFT code, 4 runs (96 to 240 atoms): 132 to 4,692 s each on 16 vCPUs (AMD EPYC, Intel Xeon).", "r²SCAN+rVV10 single point of a slab in our DFT code, 3 runs (96 to 240 atoms): 77 to 1,446 s each on 16 vCPUs (AMD EPYC, Intel Xeon).", "r²SCAN+rVV10 relaxation of the film that starts from the table's slab in our DFT code (96 atoms): 427 s on 16 vCPUs (Intel Xeon).", "r²SCAN+rVV10 single point of the film that starts from the table's slab in our DFT code (96 atoms): 110 s on 16 vCPUs (Intel Xeon).", "HSE06 band edges of MgPdF₆, at listed points and over the zone, in our DFT code (8 atoms): 15 s on 16 vCPUs (AMD EPYC).", "HSE06 band edges of Cu₃VS₄, at listed points and over the zone, in our DFT code (8 atoms): 15 s on 16 vCPUs (Intel Xeon)."]}